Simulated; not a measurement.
{"formula": "La4MnSe7", "space_group": "Cm", "property": "surface energy and band edges", "of": {"face": "(1 0 1)", "terminations": ["Se, with Se at 0.28 Å and Se at 0.86 Å beneath it as cut", "2 Se, with Se at 1.06 Å beneath it as cut"]}, "method": {"name": "r²SCAN+rVV10 on a slab", "program": "dft"}, "notes": ["The slab's two sides differ, so its energy and stress are their means, and any pair of numbers is in the order of the terminations.", "The slab is bare and stoichiometric. A learned potential (PET-OMat) chose its cut.", "The remaining notes are on the crystal's structure and ground state.", "Without a U, the gap in r²SCAN+rVV10 of a compound with moments on an open d shell can be several times too narrow.", "r²SCAN+rVV10 can choose the wrong magnetic order, or give one to a crystal that really has none."], "caution": "Some of these results are doubtful; see the notes after them.", "structure": {"cell": {"a": 13.618, "b": 4.175, "c": 12.253, "beta": 105.72}, "sites": [["La", "2a", 0, 0, 0], ["La", "2a", 0.1083, 0, 0.4507], ["La", "2a", 0.3104, 0, 0.2194], ["La", "2a", 0.6934, 0, 0.8046], ["Mn", "2a", 0.8775, 0, 0.5823], ["Se", "2a", 0.0307, 0, 0.7725], ["Se", "2a", 0.2762, 0, 0.6614], ["Se", "2a", 0.3365, 0, 0.962], ["Se", "2a", 0.4762, 0, 0.5039], ["Se", "2a", 0.6614, 0, 0.0636], ["Se", "2a", 0.7394, 0, 0.3757], ["Se", "2a", 0.9646, 0, 0.2251]], "relaxed_in": "r²SCAN+rVV10", "starting_structure": "a guess, made by putting other elements into another crystal's structure, and relaxing or resizing it with learned potentials", "slab": {"atoms": 120, "thickness_A": 19.5, "surface_cell": {"a": 8.35, "b": 21.06, "gamma": 78.6}}}, "values": {"mean_surface_energy_J_per_m2": null, "ionisation_energy_eV": null, "electron_affinity_eV": null}, "ground_state": {"method": "r²SCAN+rVV10", "program": "dft", "energy_above_hull_meV_per_atom": 69, "magnetic_order": "antiferromagnetic"}, "notes_on_the_results": {"notes": ["As cut, the slab has an electric field inside, from a polar cut or from charge that passes between its sides, and it wasn't relaxed. Another termination of this face needn't have one. Such a field tilts a slab's levels, and makes its energy depend on its thickness. So its figures are unreliable, and none is given as a value.", "The cut breaks 8.1 La–Se (2.92 to 3.60 Å) and 2.3 Mn–Se (2.67 to 2.71 Å) bonds per nm², besides 1.2 La–Se (4.05 Å) contacts, for the two new faces together."], "on_the_method": {"known_error": "None applies, since it gives no value."}}, "run_times": {"this_property": ["The learned potential PET-OMat, first guess at the structure, which DFT may not use (24 atoms): 11 s on 4 vCPUs (AMD EPYC).", "The learned potential PET-OMat, screening and relaxations of candidate slabs, 6 runs: from 12 s (at most 96 atoms) to 4.5 min (at most 96 atoms, 13 faces) on 16 vCPUs (Intel Xeon), summing to 11 min.", "r²SCAN+rVV10 single point, 17 runs (spin-polarised): from 13 s (24 atoms, 21 k-points) to 22 min (96 atoms, 9 k-points, cell with vacuum) on 16 vCPUs, summing to 78 min.", "r²SCAN+rVV10 single point, 7 runs (spin-polarised): from 3.9 min (24 atoms, 396 k-points) to 80 min (144 atoms, 18 k-points, cell with vacuum) on 32 vCPUs (Intel Xeon), summing to 2.5 h.", "r²SCAN+rVV10 relaxation in a fixed cell, 2 runs (2 k-points, spin-polarised, cell with vacuum): 4.5 min (120 atoms, 6 steps) and 9.0 min (192 atoms, 7 steps) on 32 vCPUs (Intel Xeon).", "r²SCAN+rVV10 relaxation in a fixed cell, 2 runs (2 k-points, spin-polarised, cell with vacuum): 5.8 min (96 atoms, 8 steps) and 17 min (144 atoms, 6 steps) on 16 vCPUs (Intel Xeon).", "r²SCAN+rVV10 single point with band energies (192 atoms, 2 k-points, bands at 10 k-points, spin-polarised, cell with vacuum): 51 min on 32 vCPUs (Intel Xeon).", "r²SCAN+rVV10 single point with band energies, 2 runs (spin-polarised): 28 s (24 atoms, 12 k-points, bands at 1 k-point) and 27 min (144 atoms, 3 k-points, bands at 10 k-points, cell with vacuum) on 16 vCPUs (Intel Xeon).", "HSE06 single point with band energies (24 atoms, 12 k-points, bands at 3 k-points, spin-polarised): 88 s on 32 vCPUs (Intel Xeon).", "PBEsol+U single point (24 atoms, 4 k-points, spin-polarised): 16 s on 4 vCPUs (AMD EPYC).", "HSE06 single point (24 atoms, 12 k-points, spin-polarised): 49 s on 32 vCPUs (AMD EPYC).", "Together these used 154 vCPU-hours.", "These runs were for 7 cuts of its faces together."]}}